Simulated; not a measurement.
{"property": "how strain changes a point defect's energies", "host": "SiGe ordered as zinc blende", "formula": "SiGe", "defect": "an interstitial Zn", "symbol": "Zn_i", "method": "Plane-wave PAW DFT, in a supercell of 256 sites with one k-point away from Γ, Gaussian smearing of 0.01 eV and no symmetry, at 0 K and without vibrations, dispersion or spin–orbit coupling. Each charge starts from its own lowest site, structure and spin, which a search of many sites, rebonded shapes and random moves had found in r²SCAN and HSE06, without strain. HSE06 relaxed the atoms to 0.005 eV/Å without strain, and to 0.01 at each strain of the series. DD-r²SCAN and r²SCAN each moved the atoms again, without strain. Each method has its own lattice and elastic constants, and its cutoff's middle is 390 eV in HSE06, 450 eV in DD-r²SCAN and 450 eV in r²SCAN. DD-r²SCAN is a dielectric-dependent global hybrid on r²SCAN, whose 7.7% of exact exchange is the inverse of r²SCAN's optical permittivity. G₀W₀ gives only the slope of the host's gap, on r²SCAN's orbitals and lattice and among 6×6×6 k-points. Each relaxed cell was searched for lower electronic states, with an open shell's net spin held. A strained one starts from the unstrained structure and magnetic order, so another form may come lower under strain. Dipoles come from the stress less the perfect supercell's, averaged over the defect's own symmetry. Charged formation energies have Kumagai and Oba's correction, with r²SCAN's static permittivity and its slope in the strain. Their dipoles take the band edge's own slope, in place of the program's estimated offset.", "known_error": "Against measurements, and as a share of their mean size, HSE06 missed the volumes of 12 dopants in Si, Ge, GaAs and diamond by 20% on average, the pressure shifts of 16 levels in Si, Ge, GaAs and InP by 19%, and the traceless dipoles of 6 defects in Si and diamond by 26%, with every clear sign right. Most of those levels' shifts are largely the band's own. No other host was checked, and so no oxide or nitride.", "definitions": "Strain and stress are positive in tension. The conventional cell's a lies along x and its b in the plane of x and y, and tensors are listed as xx, yy, zz, yz, xz and xy. The elastic dipole is minus the formation energy's slope in the strain, with the atoms' chemical potentials fixed. The relaxation volume is that energy's slope in the pressure, where 1 Å³ is 6.24 meV/GPa. It's the crystal's change of volume at a fixed number of sites. An atom's listed neighbours are only its nearest, and may leave out bonds that are over about a tenth longer. A charged defect's values depend on where its electrons go, and have the Fermi level tied to the valence band's top unless they name the conduction band. Where a strain splits either edge, dipoles and slopes take its mean, while the series takes the highest valence state and the lowest conduction one. Under biaxial strain the crystal is a film on the named plane with a free face, and under uniaxial stress a bar along the named direction with free sides, both by linear elasticity.", "notes": [], "host_crystal": {"space_group": "F-43m", "a_b_c_Å": {"HSE06": [5.551, 5.551, 5.551], "DD-r²SCAN": [5.539, 5.539, 5.539], "r²SCAN": [5.547, 5.547, 5.547]}, "volume_per_atom_Å3": {"HSE06": 21.38, "DD-r²SCAN": 21.24, "r²SCAN": 21.33}, "bulk_modulus_GPa": {"HSE06": 85, "DD-r²SCAN": 87, "r²SCAN": 84}, "elastic_constants_in_HSE06_GPa": {"C11": 150, "C12": 53, "C44": 76}, "band_gap_eV": {"HSE06": 1.1, "DD-r²SCAN": 1.08, "r²SCAN": 0.77}, "gap_under_pressure_meV_per_GPa": {"HSE06": -17.6, "DD-r²SCAN": -16.5, "r²SCAN": -17.5, "G₀W₀": -11.4}, "dipole_to_add_per_unit_charge_for_the_conduction_band_in_HSE06_eV": [-1.5, -1.5, -1.5, 0.0, 0.0, 0.0]}, "states": [{"charge": 2, "net_spin_μB": 0, "structure_in_HSE06": {"point_group_within_0.04_Å": "-43m", "in_words": "One Zn lies between the sites, with 4 Si at 2.51 Å and 6 Ge at 2.83 Å.", "nearest_atoms_Å": ["Zn 0.00 0.00 0.00", "Si -1.45 -1.45 1.45", "Si 1.45 1.45 1.45", "Si 1.45 -1.45 -1.45", "Si -1.45 1.45 -1.45", "Ge 0.00 0.00 2.83", "Ge 0.00 0.00 -2.83", "Ge 0.00 -2.83 0.00", "Ge 2.83 0.00 0.00", "Ge -2.83 0.00 0.00", "Ge 0.00 2.83 0.00"]}, "Bader_charges_and_volumes_in_HSE06": "Zn +0.60 e and 12.5 Å³; the perfect host's Ge -0.29 e and 23.2 Å³; the perfect host's Si +0.29 e and 19.6 Å³", "elastic_dipole_eV": {"HSE06": [7.4, 7.4, 7.4, 0.0, 0.0, 0.0], "DD-r²SCAN": [7.2, 7.2, 7.2, 0.0, 0.0, 0.0], "r²SCAN": [7.2, 7.2, 7.2, 0.0, 0.0, 0.0]}, "relaxation_volume_Å3": {"HSE06": 13.8, "DD-r²SCAN": 13.3, "r²SCAN": 13.7}, "relaxation_volume_with_the_Fermi_level_at_the_conduction_band_Å3": {"HSE06": 8.2, "DD-r²SCAN": 8.0, "r²SCAN": 8.0}, "slopes_of_the_formation_energy": {"meV_per_%_of_biaxial_strain": {"(0 0 1)": {"HSE06": -95, "DD-r²SCAN": -94, "r²SCAN": -94}}, "meV_per_%_of_strain_under_uniaxial_stress": {"[1 1 0]": {"HSE06": -46, "DD-r²SCAN": -45, "r²SCAN": -45}}}}, {"charge": 1, "net_spin_μB": 1, "structure_in_HSE06": {"point_group_within_0.04_Å": "-43m", "in_words": "One Zn lies between the sites, with 4 Si at 2.50 Å and 6 Ge at 2.83 Å. The largest moments, in μB, are 0.19 on Zn.", "nearest_atoms_Å": ["Zn 0.00 0.00 0.00", "Si -1.45 -1.44 1.44", "Si 1.44 1.44 1.44", "Si 1.44 -1.44 -1.44", "Si -1.45 1.44 -1.44", "Ge 0.00 0.00 2.83", "Ge 0.00 0.00 -2.83", "Ge 0.00 -2.83 0.00", "Ge 2.83 0.00 0.00", "Ge -2.83 0.00 0.00", "Ge 0.00 2.83 0.00"]}, "Bader_charges_and_volumes_in_HSE06": "Zn +0.37 e and 13.3 Å³", "elastic_dipole_eV": {"HSE06": [7.4, 7.4, 7.4, 0.0, 0.0, 0.0], "DD-r²SCAN": [7.2, 7.2, 7.2, 0.0, 0.0, 0.0], "r²SCAN": [7.0, 7.0, 7.0, 0.0, 0.0, 0.0]}, "relaxation_volume_Å3": {"HSE06": 13.8, "DD-r²SCAN": 13.2, "r²SCAN": 13.4}, "relaxation_volume_with_the_Fermi_level_at_the_conduction_band_Å3": {"HSE06": 11.0, "DD-r²SCAN": 10.6, "r²SCAN": 10.5}, "slopes_of_the_formation_energy": {"meV_per_%_of_biaxial_strain": {"(0 0 1)": {"HSE06": -95, "DD-r²SCAN": -93, "r²SCAN": -91}}, "meV_per_%_of_strain_under_uniaxial_stress": {"[1 1 0]": {"HSE06": -46, "DD-r²SCAN": -45, "r²SCAN": -44}}}}, {"charge": 0, "net_spin_μB": 0, "structure_in_HSE06": {"point_group_within_0.04_Å": "-43m", "in_words": "One Zn lies between the sites, with 4 Si at 2.48 Å and 6 Ge at 2.83 Å.", "nearest_atoms_Å": ["Zn 0.00 0.00 0.00", "Si -1.43 1.43 -1.43", "Si -1.43 -1.43 1.43", "Si 1.43 1.43 1.43", "Si 1.43 -1.43 -1.43", "Ge -2.83 0.00 0.00", "Ge 0.00 2.83 0.00", "Ge 0.00 0.00 2.83", "Ge 0.00 0.00 -2.83", "Ge 0.00 -2.83 0.00", "Ge 2.83 0.00 0.00"]}, "Bader_charges_and_volumes_in_HSE06": "Zn +0.15 e and 14.0 Å³", "elastic_dipole_eV": {"HSE06": [7.4, 7.4, 7.4, 0.0, 0.0, 0.0], "DD-r²SCAN": [7.2, 7.2, 7.2, 0.0, 0.0, 0.0], "r²SCAN": [6.9, 6.9, 6.9, 0.0, 0.0, 0.0]}, "relaxation_volume_Å3": {"HSE06": 13.9, "DD-r²SCAN": 13.2, "r²SCAN": 13.2}, "slopes_of_the_formation_energy": {"meV_per_%_of_biaxial_strain": {"(0 0 1)": {"HSE06": -96, "DD-r²SCAN": -93, "r²SCAN": -90}}, "meV_per_%_of_strain_under_uniaxial_stress": {"[1 1 0]": {"HSE06": -46, "DD-r²SCAN": -45, "r²SCAN": -44}}}}], "levels": [{"transition": "(+2/+1)", "notes": ["In r²SCAN it lies outside the gap."], "above_the_valence_band_eV": {"HSE06": 0.14, "DD-r²SCAN": 0.06, "r²SCAN": -0.13}, "growth_of_its_distance_from_the_valence_band_meV_per_GPa": {"HSE06": 0, "DD-r²SCAN": -1, "r²SCAN": -2}, "growth_of_its_distance_from_the_conduction_band_meV_per_GPa": {"HSE06": -18, "DD-r²SCAN": -16, "r²SCAN": -16}}, {"transition": "(+1/0)", "above_the_valence_band_eV": {"HSE06": 0.53, "DD-r²SCAN": 0.46, "r²SCAN": 0.24}, "growth_of_its_distance_from_the_valence_band_meV_per_GPa": {"HSE06": 1, "DD-r²SCAN": 0, "r²SCAN": -1}, "growth_of_its_distance_from_the_conduction_band_meV_per_GPa": {"HSE06": -18, "DD-r²SCAN": -17, "r²SCAN": -17}}], "agreement_of_the_methods": "Each of the defect's volumes and slopes has 3 methods. Of the 13 that aren't close to zero, they agree on every sign, and their range is a median 4% of the largest size.", "series_in_HSE06": {"hydrostatic_pressure": {"volume_change_%": [-1.5, 0.0, 1.5], "pressure_GPa": [1.32, 0.0, -1.23], "band_gap_eV": [1.074, 1.096, 1.118], "charge_+2": {"change_in_formation_energy_meV": [112, 0, -107], "the_same_at_the_conduction_band_meV": [67, 0, -64], "mean_distance_from_Zn_to_its_4_nearest_Si_Å": [2.499, 2.508, 2.517]}, "charge_+1": {"change_in_formation_energy_meV": [112, 0, -108], "the_same_at_the_conduction_band_meV": [89, 0, -86], "mean_distance_from_Zn_to_its_4_nearest_Si_Å": [2.491, 2.5, 2.509]}, "charge_0": {"change_in_formation_energy_meV": [112, 0, -110], "mean_distance_from_Zn_to_its_4_nearest_Si_Å": [2.476, 2.483, 2.492]}, "(+2/+1)_above_the_valence_band_eV": [0.141, 0.141, 0.14], "(+1/0)_above_the_valence_band_eV": [0.535, 0.535, 0.533]}, "biaxial_strain_on_(0 0 1)": {"strain_%": [-2.0, -1.0, 0.0, 1.0, 2.0], "stress_GPa": [-3.53, -1.71, 0.0, 1.6, 3.09], "volume_change_per_unit_strain": 1.29, "band_gap_eV": [0.855, 0.977, 1.096, 0.923, 0.755], "rise_of_the_valence_top_beyond_its_mean_slope_meV": [99, 47, 0, 88, 174], "what_spin–orbit_coupling_would_add_to_that_rise_meV": [1, 0, 0, -29, -40], "charge_+2": {"change_in_formation_energy_meV": [385, 189, 0, 81, 156], "the_same_at_the_conduction_band_meV": [-97, -50, 0, -266, -527], "mean_distance_from_Zn_to_its_4_nearest_Si_Å": [2.492, 2.5, 2.508, 2.516, 2.524]}, "charge_+1": {"change_in_formation_energy_meV": [279, 140, 0, -9, -25], "the_same_at_the_conduction_band_meV": [38, 21, 0, -182, -367], "mean_distance_from_Zn_to_its_4_nearest_Si_Å": [2.485, 2.492, 2.5, 2.508, 2.516]}, "charge_0": {"change_in_formation_energy_meV": [166, 89, 0, -102, -217], "mean_distance_from_Zn_to_its_4_nearest_Si_Å": [2.47, 2.477, 2.483, 2.491, 2.502]}, "(+2/+1)_above_the_valence_band_eV": [0.034, 0.092, 0.141, 0.05, -0.04], "notes": ["At +2%, (+2/+1) lies in the valence band, so the charge +2 isn't stable in the gap there, though the supercell holds it."], "(+1/0)_above_the_valence_band_eV": [0.421, 0.484, 0.535, 0.442, 0.343]}, "uniaxial_stress_along_[1 1 0]": {"strain_%": [-1.0, 0.0, 1.0], "stress_GPa": [-1.62, 0.0, 1.55], "volume_change_per_unit_strain": 0.62, "band_gap_eV": [0.991, 1.096, 1.006], "rise_of_the_valence_top_beyond_its_mean_slope_meV": [71, 0, 42], "what_spin–orbit_coupling_would_add_to_that_rise_meV": [-24, 0, -8], "charge_+2": {"change_in_formation_energy_meV": [187, 0, 37], "the_same_at_the_conduction_band_meV": [-23, 0, -144], "mean_distance_from_Zn_to_its_4_nearest_Si_Å": [2.504, 2.508, 2.512]}, "charge_+1": {"change_in_formation_energy_meV": [115, 0, -6], "the_same_at_the_conduction_band_meV": [9, 0, -97], "mean_distance_from_Zn_to_its_4_nearest_Si_Å": [2.496, 2.5, 2.504]}, "charge_0": {"change_in_formation_energy_meV": [41, 0, -52], "mean_distance_from_Zn_to_its_4_nearest_Si_Å": [2.48, 2.483, 2.487]}, "(+2/+1)_above_the_valence_band_eV": [0.068, 0.141, 0.097], "(+1/0)_above_the_valence_band_eV": [0.461, 0.535, 0.49]}}, "run_times": ["HSE06 relaxation and search for lower states of the perfect supercell, in the DFT code (256 atoms): 55 s on one H200.", "HSE06 relaxation and search for lower states, in the DFT code, 3 runs (257 atoms): 56 to 61 s each on one H200.", "HSE06 relaxations and searches for lower states under strain of the perfect supercell, in the DFT code, 3 runs (256 atoms): 92 to 180 s each on one H200.", "HSE06 relaxations and searches for lower states under strain, in the DFT code, 3 runs (257 atoms): 395 to 428 s each on one H200.", "DD-r²SCAN relaxation and search for lower states of the perfect supercell, in the DFT code (256 atoms): 74 s on one H200.", "DD-r²SCAN relaxation and search for lower states, in the DFT code, 3 runs (257 atoms): 76 to 93 s each on one H200.", "r²SCAN relaxation and search for lower states of the perfect supercell, in the DFT code (256 atoms): 131 s on 32 vCPUs (AMD EPYC).", "r²SCAN relaxation and search for lower states, in the DFT code, 3 runs (257 atoms): 231 to 490 s each on 32 vCPUs (AMD EPYC, Intel Xeon)."]}